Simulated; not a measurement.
{"formula": "Sc7CCl12", "space_group": "R3", "property": "band gap", "method": {"name": "HSE06, without phonons or spin–orbit coupling", "program": "The DFT code, with its own PAW data", "known_error": "We have no test on such magnets, and in our tests on 44 magnetic insulators of 3d metals HSE06 missed the measured gap by 0.7 eV on average."}, "notes": ["The remaining notes are on the crystal's structure and ground state.", "Without a U, r²SCAN can turn an insulating oxide or halide with moments into a metal.", "r²SCAN can give a metal moments that are too large, or that the real one lacks, and can choose the wrong order."], "caution": "The crystal's structure or ground state is in some doubt; see the notes after the results.", "structure": {"cell": {"a": 13.012, "c": 8.823}, "sites": [["Sc", "3a", 0, 0, 0], ["Sc", "9b", 0.0427, 0.1568, 0.3278], ["Sc", "9b", 0.1617, 0.1176, 0.6206], ["C", "3a", 0, 0, 0.4815], ["Cl", "9b", 0.0245, 0.5843, 0.1394], ["Cl", "9b", 0.0484, 0.1728, 0.8127], ["Cl", "9b", 0.1043, 0.3583, 0.1484], ["Cl", "9b", 0.1856, 0.1336, 0.1446]], "relaxed_in": "r²SCAN", "starting_structure": "a guess, made by putting other elements into another crystal's structure, and relaxing or resizing it with learned potentials"}, "values": {"band_gap_eV": 0.26, "gap_type": null, "least_direct_gap_eV": null, "sizes_of_the_largest_moments_within_atomic_spheres_μB": {"Sc": 0.4}}, "ground_state": {"method": "r²SCAN", "program": "dft", "energy_above_hull_meV_per_atom": 0, "band_gap_eV": 0.0, "magnetic_order": "ferrimagnetic", "kind_of_order_is_decided_in_this_method": false}, "notes_on_the_results": {"notes": ["By itself the majority spin has a gap of 0.84 eV, and the minority spin one of 0.26.", "The band edges were sought over the whole zone, but the least direct gap wasn't.", "HSE06's state is the lowest that the DFT code found in a search among other orbitals, spin states and valences, in the ground state's cell and magnetic order.", "It lies 3.7 meV per atom below the state that HSE06 reaches without a search, which has no gap.", "Its electrons have less symmetry than the structure, which wasn't relaxed in that state.", "A distortion would probably widen the gap.", "The search can miss a lower state, and doesn't try orders of the charges or orbitals that need a larger cell.", "The gap is from a k-mesh of 32 points, and is 1% wider on one of 99.", "The remaining notes are on the crystal's structure and ground state.", "The magnetic order is undecided, since the lowest states are too close to rank with confidence.", "The Sc ions lie on a symmetry axis and, by a rough count from the net moment, may have their d level partly filled. Uniform strains that split it led to no clearly lower state, but no run started from a Jahn–Teller distortion that alternates from ion to ion. So r²SCAN could have missed a gap that needs such a distortion, or an order of the orbitals or charges."]}, "run_times": {"this_property": ["HSE06 single point (20 atoms, 32 k-points, spin-polarised): 50 s on 16 vCPUs (Intel Xeon).", "HSE06 search for a lower state of the electrons (20 atoms, 32 k-points, spin-polarised): 13 min on 16 vCPUs (Intel Xeon).", "HSE06 single point with a search for the band edges (20 atoms, 32 k-points, spin-polarised): 76 s on 16 vCPUs (Intel Xeon).", "HSE06 single point with a search for the band edges, on a denser k-mesh (20 atoms, 99 k-points, spin-polarised): 7.6 min on 16 vCPUs (Intel Xeon).", "Together these used 6.1 vCPU-hours."]}}